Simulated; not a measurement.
{"property": "nucleation of a metal on a surface: a small cluster, flat against heaped", "metal": "Au", "atoms": 5, "substrate": "Ti(0001)", "series": ["Au clusters on Ti(0001), by the number of atoms", "Clusters of 5 atoms on Ti(0001), by the metal", "Clusters of 5 Au atoms, by the substrate"], "slab": "The slab was cut from the bulk crystal, and its lowest 32 atoms are held. Its cell has 64 atoms.", "method": "Plane-wave PAW DFT, with a dipole correction, a 3×3 k-mesh and 0.15 eV of Gaussian smearing, from which the energies are extrapolated to none. PBEsol (cutoff 420 eV) chose the structures. r²SCAN+rVV10 (450 eV) and RPBE (420 eV) relaxed those again wherever they give a value, with no wider search. Each of these has its own lattice constant, with r²SCAN+rVV10's c/a. In the DFT code each final energy had a search for lower electronic states with collinear spins, which doesn't try every magnetic order. There is no spin–orbit, zero-point or thermal term, and no vibrations were calculated. The free atom is in each method's lowest state, which needn't be the real atom's.", "search": "The learned potentials PET-MAD-S v1.6.0 and PET-OMat-S v1.0.0 (with D3) relaxed 200 random, grown and altered starts, and any that split or came within 4.3 Å of its periodic image was dropped. PBEsol at 420 eV on a 2×2 k-mesh shifted off Γ began to relax 20 of their low structures, and went on with 8, of which 3 had the full settings. A potential also chose some of the relaxations' steps, but every structure here ends on DFT's own forces (at most 0.06 eV/Å, or 0.08 in the other relaxed methods).", "definitions": "A cluster is heaped if an atom sits on top of others, or stands over 1.2 Å above one and clearly further from the slab, so an upright one counts. Any other is called flat, and can be tilted, puckered or even three-dimensional. Either may be a saddle. One under which a bond of the slab has parted counts apart, as reacted. Reactions, alloying and defects weren't searched for. But for their difference, the energies are of the lower of flat and heaped, and a positive binding is a gain.", "known_errors": "This method missed our own marks against measurements. In r²SCAN+rVV10, dimers' binding on metals had a median error of 47% (0.09 eV; always guessing the measured median gives 34%), too strong in 6 of 14, with the right sign in 10 of 11 changes over 0.1 eV. Lone atoms' binding, nearly all on metals, had a median error of 26% (0.53 eV; always guessing the measured median gives 15%), too strong in 21 of 26, with the right sign in 48 of 62 changes over 0.1 eV. Whether the flat cluster of six is the lower gave the observed wetting in 50 of 59 pairs, and wrongly said 'wets' in 9 and 'does not wet' in 0, while guessing that metals alone are wetted gets 50. No nitride, silica or passivated face was among these. A search of twice the effort from another seed, on 25 random pairs of this sort, ended over 0.1 eV lower for 8 of 129 structures and as much higher for 1 (by at most 1.2 eV, or 11% of that one's binding against free atoms). It found 6 forms that the first hadn't, and missed 3. With a denser mesh (and a metal one layer thicker) or a wider sheet, the binding per atom of 12 clusters of four against free atoms moved by at most 0.09 eV (2%). Heaped less flat moved by at most 0.11 eV (10% of its mean size), but for one case whose new search missed the lowest heap, by 2.0 eV.", "doubts": ["Some of these results are doubtful; see the notes after them."], "energies_eV": {"heaped less flat, for the whole cluster (positive if flat is lower)": {"PBEsol": 1.57, "r²SCAN+rVV10": 1.25, "RPBE": 1.45}, "binding per atom, against lone adatoms": {"PBEsol": -0.03, "r²SCAN+rVV10": 0.12, "RPBE": -0.04}, "binding of the last atom, against a lone adatom": {"PBEsol": -0.06, "r²SCAN+rVV10": 0.16, "RPBE": -0.25}, "energy per atom over the bulk metal": {"PBEsol": -0.93, "r²SCAN+rVV10": -0.73, "RPBE": -1.14}, "binding per atom, against free atoms": {"PBEsol": 4.67, "r²SCAN+rVV10": 4.55, "RPBE": 3.6}, "binding against two clusters, of 3 and 2 atoms": {"PBEsol": -0.04, "r²SCAN+rVV10": 0.2, "RPBE": -0.11}}, "agreement_on_the_sign": {"heaped less flat, for the whole cluster (positive if flat is lower)": "all 3 methods agree", "binding per atom, against lone adatoms": "too close to tell, as a value is within 0.04 eV of zero"}, "structures_in_PBEsol": {"surface_cell_ang": [[11.6, 0.0], [5.8, 10.05]], "flat": {"shape": "planar", "raised_atoms": 0, "distances_between_neighbours_ang": [2.9, 2.94, 3.04, 3.05], "each_atom's_nearest_in_the_slab_ang": ["Ti 2.57, Ti 2.62, Ti 2.63", "Ti 2.59, Ti 2.60, Ti 2.64", "Ti 2.59, Ti 2.61, Ti 2.63", "Ti 2.65, Ti 2.65, Ti 2.66", "Ti 2.63, Ti 2.65, Ti 2.66"], "heights_over_the_clean_slab's_highest_atom_but_H_ang": [1.91, 1.95, 1.94, 2.03, 2.02], "largest_move_of_a_slab_atom_but_H_ang": 0.17, "atoms'_Hirshfeld_moments_muB": [0.0, 0.0, 0.0, 0.0, 0.0], "moment_of_the_cell_muB": 11.4, "work_function_eV": 4.21, "binding_within_the_cluster_lifted_off_and_frozen_eV": 5.69, "binding_of_that_frozen_cluster_to_the_slab_eV": 17.64, "distance_to_its_periodic_image_ang": 5.2, "atoms_from_its_middle_ang": ["Au 2.56 2.72 -0.06", "Au 2.57 -2.72 -0.02", "Au -4.62 -0.07 -0.03", "Au 1.21 0.01 0.06", "Au -1.72 0.06 0.05"], "nearest_slab_atoms_ang": ["Ti 1.09 3.41 -2.05", "Ti 2.65 -4.30 -2.08", "Ti -4.64 -1.78 -1.98", "Ti 1.18 -1.71 -1.97", "Ti -3.20 0.84 -2.03", "Ti 4.16 3.42 -2.02", "Ti -0.25 0.87 -1.97", "Ti -6.14 0.90 -1.94", "Ti 2.68 0.91 -1.96", "Ti 4.12 -1.61 -1.84", "Ti -1.71 -1.74 -1.89"]}, "heaped": {"shape": "three-dimensional", "raised_atoms": 1, "distances_between_neighbours_ang": [2.78, 2.78, 2.79, 2.79, 3.05, 3.05, 3.12, 3.16], "each_atom's_nearest_in_the_slab_ang": ["Ti 2.60, Ti 2.64, Ti 2.70", "Ti 2.60, Ti 2.64, Ti 2.70", "Ti 2.59, Ti 2.63, Ti 2.67", "Ti 4.08", "Ti 2.59, Ti 2.63, Ti 2.67"], "heights_over_the_clean_slab's_highest_atom_but_H_ang": [2.02, 2.02, 1.96, 3.71, 1.96], "largest_move_of_a_slab_atom_but_H_ang": 0.14, "atoms'_Hirshfeld_moments_muB": [0.0, 0.0, 0.0, 0.0, 0.0], "moment_of_the_cell_muB": 12.7, "work_function_eV": 4.63, "binding_within_the_cluster_lifted_off_and_frozen_eV": 7.85, "binding_of_that_frozen_cluster_to_the_slab_eV": 13.91, "distance_to_its_periodic_image_ang": 7.5, "atoms_from_its_middle_ang": ["Au -1.56 -1.54 -0.31", "Au 1.56 -1.53 -0.31", "Au 1.58 1.51 -0.38", "Au 0.00 0.04 1.38", "Au -1.58 1.52 -0.38"], "nearest_slab_atoms_ang": ["Ti -1.46 -0.04 -2.44", "Ti 1.45 -0.04 -2.44", "Ti 2.96 2.56 -2.36", "Ti -2.96 2.56 -2.36", "Ti 2.92 -2.58 -2.32", "Ti -2.92 -2.57 -2.32", "Ti 0.00 2.52 -2.28", "Ti 0.00 -2.55 -2.28"]}}, "lone_adatom": {"binding_against_the_free_atom_eV": {"PBEsol": 4.69, "r²SCAN+rVV10": 4.43, "RPBE": 3.64}, "in_PBEsol": {"each_atom's_nearest_in_the_slab_ang": ["Ti 2.60, Ti 2.60, Ti 2.60"], "heights_over_the_clean_slab's_highest_atom_but_H_ang": [1.9], "largest_move_of_a_slab_atom_but_H_ang": 0.09, "atoms'_Hirshfeld_moments_muB": [0.0], "moment_of_the_cell_muB": 14.5, "work_function_eV": 4.42}}, "free_atom's_unpaired_electrons": {"PBEsol": 1.0, "r²SCAN+rVV10": 1.0, "RPBE": 1.0}, "bulk_metal_cohesive_energy_eV": {"PBEsol": 3.73, "r²SCAN+rVV10": 3.82, "RPBE": 2.46}, "clean_slab_in_PBEsol": {"work_function_eV": 4.47}, "other_runs": "Those of the lone adatom, the clean slab and the other references are in this pair's record of two atoms, and each smaller cluster's in its own.", "notes_on_the_results": {"doubts": ["The program questioned the state or energy of the lone adatom in PBEsol (unconfirmed_state), the flat cluster of 4 in PBEsol (unconfirmed_state), the heaped cluster of 4 in PBEsol (unconfirmed_state), the flat cluster in PBEsol (unconfirmed_state), the heaped cluster in PBEsol (unconfirmed_state) and the clean slab in PBEsol (unconfirmed_state).", "The clean slab is magnetic in PBEsol, r²SCAN+rVV10 and RPBE, which may be an artefact, and the energies there include whatever of that magnetism the metal quenches."]}, "run_times": ["search for a cluster's structures on the learned potential PET-MAD-S v1.6.0 (69 atoms): 320 s on 8 vCPUs (Intel Xeon).", "search for a cluster's structures on the learned potential PET-OMat-S v1.0.0 (69 atoms): 299 s on 8 vCPUs (Intel Xeon).", "PBEsol points of a first look at a cluster (first steps chosen on PET-MAD-S v1.6.0, corrected to them), in the DFT code, 10 runs (69 atoms): 176 to 400 s each on 8 vCPUs (AMD EPYC, Intel Xeon).", "PBEsol points of a first look at a cluster (first steps chosen on PET-OMat-S v1.0.0, corrected to them), in the DFT code, 10 runs (69 atoms): 148 to 695 s each on 8 vCPUs (AMD EPYC, AMD EPYC 9755, Intel Xeon).", "PBEsol points that relax a cluster (first steps chosen on PET-MAD-S v1.6.0, corrected to them), in the DFT code, 3 runs (69 atoms): 228 to 1,762 s each on 8 vCPUs (AMD EPYC, Intel Xeon).", "PBEsol points that relax a cluster, with the search for lower states (first steps chosen on PET-OMat-S v1.0.0, corrected to them), in the DFT code, 3 runs (69 atoms): 1,231 to 2,773 s each on 16 vCPUs (AMD EPYC, Intel Xeon).", "r²SCAN+rVV10 points that relax a cluster, with the search for lower states (first steps chosen on PET-OMat-S v1.0.0, corrected to them), in the DFT code, 2 runs (69 atoms): 806 to 1,608 s each on 16 vCPUs (AMD EPYC, Intel Xeon).", "RPBE points that relax a cluster, with the search for lower states (first steps chosen on PET-OMat-S v1.0.0, corrected to them), in the DFT code, 2 runs (69 atoms): 604 to 749 s each on 16 vCPUs (AMD EPYC, Intel Xeon).", "PBEsol single points of a cluster lifted off its slab, with the search for lower states, in the DFT code, 2 runs (5 atoms): 34 to 39 s each on 8 vCPUs (AMD EPYC 9755)."]}